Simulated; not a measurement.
{"formula": "RaPtCm2O5", "space_group": "P4/mbm", "property": "altermagnetism and spin splitting", "method": {"name": "r²SCAN", "program": "dft", "known_error": "Its classing of a given order agreed with a second analysis for all 137 antiferromagnets in our tests, so it is as sure as the calculated order and structure."}, "notes": ["The values leave out spin–orbit coupling.", "The remaining notes are on the crystal's structure and ground state.", "Nearly all the compounds of Cm and Ra from which the hull is built are copies of like elements' compounds, so a missing competing phase is likelier than usual.", "The gap in r²SCAN is typically 20 to 30% too narrow, by our tests.", "With spin–orbit coupling a gap in r²SCAN is usually too narrow, so it needn't be nearer the real one than the gap without.", "r²SCAN can choose the wrong magnetic order, or give one to a crystal that really has none."], "caution": "Some of these results are doubtful; see the notes after them.", "values": {"is_altermagnet": false, "largest_spin_moment_within_a_sphere_μB": 6.34, "best_other_order_less_best_altermagnet_meV_per_magnetic_atom": -0.4}, "structure": {"cell": {"a": 6.763, "c": 5.973}, "sites": [["Ra", "2a", 0, 0, 0], ["Pt", "2d", 0, 0.5, 0], ["Cm", "4h", 0.1745, 0.6745, 0.5], ["O", "2b", 0, 0, 0.5], ["O", "8k", 0.3614, 0.8614, 0.2558]], "relaxed_in": "r²SCAN", "starting_structure": "a guess, made by putting other elements into another crystal's structure, with its cell estimated from like compounds, by learned potentials and a fit to DFT's volumes"}, "ground_state": {"method": "r²SCAN", "program": "dft", "energy_above_hull_meV_per_atom": 0, "magnetic_order": "antiferromagnetic"}, "notes_on_the_results": {"notes": ["In the calculated order, spins are parallel out to 3.34 Å, and opposed in all of the Cm–Cm pairs at 3.53 Å and in none at 5.00 Å. The real crystal's pattern can be another.", "It isn't an altermagnet, since a translation takes one spin's atoms to the other's, which makes the two spins' bands the same at every k-point. Of the orders that were searched, the best altermagnet lies within 0.5 meV per Cm of it, which is too close to rank. That compares the best order of each sort on the structure and k-points of the search's rougher runs, and so leaves out what each gains by relaxing. The two oppose about the same shares of the near pairs of spins, so a list of orders by those shares may show them as one.", "The remaining notes are on the crystal's structure and ground state.", "The ground state's band edges weren't searched for again with spin–orbit coupling, so its gap with that may be too wide."]}}